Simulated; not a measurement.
{"formula": "NaSmSiO4", "space_group": "Pnma", "property": "band gap", "method": {"name": "HSE06, without phonons or spin–orbit coupling", "program": "our DFT code", "known_error": "In our tests on crystals other than halides to which it gave 4 to 6 eV, HSE06 missed 14 measured band gaps by 0.4 eV on average, nearly always too narrow, and 28 edges of absorption by as much, either way."}, "notes": ["Real 4f levels can lie within the gap, and absorb light below it.", "Coordinates of k are in the reciprocal axes of the conventional cell.", "The remaining notes are on the crystal's structure and ground state.", "Sm is calculated as trivalent, with its 4f electrons held in the core, so their moment and levels are left out. Its PAW file is pslibrary's, regenerated with an added f projector that was set by agreement with VASP.", "Sm's empty 4f level may really lie below the conduction band, and narrow the gap."], "caution": "The crystal's structure or ground state is in some doubt; see the notes after the results.", "values": {"band_gap_eV": 5.81, "gap_type": "indirect", "valence_top_at": "zone-boundary point k = (0.5, 0, 0.5)", "conduction_bottom_at": "Γ", "least_direct_gap_eV": 6.0, "least_direct_gap_at": "Γ"}, "structure": {"cell": {"a": 11.357, "b": 6.555, "c": 5.169}, "sites": [["Na", "4a", 0, 0, 0], ["Sm", "4c", 0.2184, 0.25, 0.5051], ["Si", "4c", 0.4025, 0.25, 0.0683], ["O", "4c", 0.0363, 0.25, 0.3217], ["O", "4c", 0.3909, 0.25, 0.7574], ["O", "8d", 0.168, 0.5554, 0.7042]], "relaxed_in": "r²SCAN", "starting_structure": "a guess, made by putting other elements into another crystal's structure, and relaxing or resizing it with learned potentials"}, "ground_state": {"method": "r²SCAN", "program": "our DFT code", "energy_above_hull_meV_per_atom": 0, "band_gap_eV": 4.73, "magnetic_order_without_4f_moments": "none"}, "notes_on_the_results": {"notes": ["The remaining notes are on the crystal's structure and ground state.", "Learned potentials relaxed some other structures of this formula and put them higher, and DFT didn't calculate them, so one may still be lower."]}, "run_times": {"this_property": ["Our DFT code, HSE06 single point with band energies (28 atoms, 18 k-points, bands at 6 k-points): 3.7 min on 16 vCPUs (Intel Xeon)."]}}